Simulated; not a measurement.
{"material": "Fm-3m HfN(100) on P4₂/mbc PdSe(001)", "family": "metals on semiconductors and insulators", "design": {"substrate": "PdSe", "film": "HfN", "fit": 1}, "method": "One abrupt interface between two stoichiometric slabs in vacuum, at 0 K, with the film strained to the substrate. Indices are on the axes of each space group's standard setting. Each crystal was relaxed beforehand in r²SCAN+rVV10 in VASP. The learned potential PET-MAD ranked its faces and endings, and with D3 chose the arrangement, and but for magnetic metals and some other magnets set the film's thinning and inner displacements and each slab's far face, which DFT holds as they are. r²SCAN+rVV10 in our DFT code (PAW, 480 eV, dipole correction) relaxed up to 6 Å on each side of the interface, and the same atoms of each slab alone, for up to three pairs of endings. The values are those of the pair with the highest work of separation less the cost of its two cuts, which is the potential's less what the bare slabs gain in DFT. Band edges are those of the unstrained bulk crystals in HSE06, plus any spin–orbit shift from r²SCAN in VASP, lined up by the atoms' potentials in each slab's middle, and followed to the interface along any field there.", "check_against_measurements": {"summary": "The barriers were compared with published measurements on 249 pairs, whatever face was measured and with a pair's two barriers related by its measured gap, and were 0.45 eV off for electrons and 0.53 for holes (root mean square), with the largest misses on wide gaps. Their differences between two substrates under one metal beat predicting none, though for electrons only narrowly without the gaps of over 5 eV, but those between two metals on one substrate didn't: they were 0.44 eV off against 0.38, though 70% of those measured at 0.2 eV or more had the right sign. The works were compared with those of 62 pairs, mostly from liquid drops on ceramics or glass and then raised by 28% (the median by which the solid metals' calculated surface energies exceed their liquids' measured surface tensions), and were 0.76 J/m² too high on average, most of all on nitrides, SiC and diamond, and their differences were worse than predicting none (1.04 against 0.54 J/m²). The dipole is unchecked. Where two metals' barriers were calculated to differ by 0.65 eV or more, the measured difference was typically a third of that, so a ranking of metals is the calculation's, and may not hold in real contacts. The 25 electron barriers that were calculated at 0.6 eV or less, with 1.5 eV or more for holes, were 0.5 eV too low on average. About a fifth of the library was added after this comparison: most of its magnets, ordered alloys and semimetals, every crystal of over 24 atoms, and those with Pr, Nd or a noble gas. Eleven electron barriers with those metals, seven of them Cr's, were then 0.77 eV off, or 0.43 without Cr on BN, which was 2.2 eV too low. Three more were stopped unfinished.", "properties": {"electron barrier": {"bar": "missed, with an error in a change of substrate of 0.63 eV, against a bar of 0.40 and 1.31 for predicting no change", "least_change_taken_as_resolved": "0.65 eV"}, "hole barrier": {"bar": "missed, with an error in a change of substrate of 0.80 eV, against a bar of 0.40 and 1.71 for predicting no change", "least_change_taken_as_resolved": "0.8 eV"}}, "failed": {"a barrier's change between two metals on one substrate": "an error of 0.44 eV, against a bar of 0.40 and 0.38 for predicting no change", "work of separation": "an error in a change of 1.04 J/m², against a bar of 0.45 and 0.54 for predicting no change"}}, "known_limit": "Against measurements of liquid metals on crystals with a gap, this method's works of separation did worse than predicting no change. They are those of ideal, clean faces, and can be many times the measured ones, above all on diamond, SiC and nitrides.", "warnings": ["Only those faces of PdSe that have small cells were tried, so it may have one of lower energy.", "Nothing tests how far the two crystals would react in time, or whether this interface could be grown. Other faces, endings or oxygen contents can give very different values."], "caution": "Some of these results are doubtful; see the notes after them.", "substrate": {"formula": "PdSe", "space_group": "P4_2/mbc", "lattice_lengths_A": [11.649, 11.649, 7.026], "face": "(001)", "cells_in_the_ending": 1, "outer_planes_before_relaxing": "Pd₄, Pd₄Se₈ at 1.7 Å, Se₄ at 1.9 Å (the cut goes through a plane of Pd₈, and leaves it partly filled, with Pd₄)", "on_the_relaxed_bare_face": "each element's outermost atom lies at a depth of 0.0 Å for Pd and 0.3 Å for Se", "hse06_gap_eV": 0.91, "r2scan_rvv10_gap_without_spin_orbit_coupling_eV": 0.36, "spin_orbit_coupling_included": true, "bare_ionisation_energy_eV": 5.94, "bare_electron_affinity_eV": 5.03}, "film": {"formula": "HfN", "space_group": "Fm-3m", "lattice_lengths_A": [4.514, 4.514, 4.514], "face": "(100)", "cells_in_the_ending": 1, "outer_planes_before_relaxing": "HfN, HfN at 2.3 Å", "on_the_relaxed_bare_face": "each element's outermost atom lies at a depth of 0.0 Å for N and 0.2 Å for Hf", "note": "The lattice lengths are the unstrained crystal's, and the bare levels the strained film's.", "bare_work_function_eV": 2.2}, "fit": "13 cells of HfN(100) on 1 of PdSe(001), with [05-1] along [100], in 135.7 Å² and 324 atoms; the film is strained by +1.2% and +1.2% in the plane and −0.1% along its normal", "values": {"electron_barrier_eV": 0.08, "hole_barrier_eV": 0.83, "work_of_separation_J_per_m2": 2.34, "shortest_distance_across_A": 2.06, "interface_dipole_eV": -2.91}, "standard_errors": {"electron_barrier_eV": 0.2, "hole_barrier_eV": 0.2, "interface_dipole_eV": 0.2}, "definitions": {"electron_barrier_eV": "The substrate's conduction edge less the Fermi level.", "hole_barrier_eV": "The Fermi level less the substrate's valence edge.", "work_of_separation_J_per_m2": "The energy to part the interface into two relaxed slabs, with the film still strained.", "shortest_distance_across_A": "The shortest distance between an atom of the substrate and one of the film.", "interface_dipole_eV": "How far joining raises the film's levels against the substrate's, from where a common vacuum level puts them.", "standard_errors": "Rough allowances for tied endings, a field in a slab, charge in r²SCAN's bands or a semimetal's gap on the k-mesh. They aren't statistical, and leave out the method's own error."}, "search": ["the learned potential PET-MAD, with D3's dispersion, relaxed 32 placings, and has a work of separation of 2.35 J/m² for this one", "PdSe ends, before relaxing and in one cell of its face, in Pd₄, Pd₄Se₈ at 1.7 Å, Se₄ at 1.9 Å (the cut goes through a plane of Pd₈, and leaves it partly filled, with Pd₄)", "HfN ends, before relaxing and in one cell of its face, in HfN, HfN at 2.3 Å"], "other_endings": [], "bonding": "shortest distance across 2.06 Å (N–Pd, the film's atom first); contacts within 1.17 times their covalent radii and 0.7 Å of both atoms' shortest: N–Pd 2.2 per nm² at 2.06–2.11 Å, Hf–Pd 1.5 per nm² at 2.64–2.74 Å, Hf–Se 8.8 per nm² at 2.70–3.34 Å", "structure": {"cell_A": [[11.649, 0.0, 0.0], [0.0, 11.649, 0.0], [0.0, 0.0, 50.4]], "symbols": "Pd Pd Pd Pd Se Se Se Se Pd Pd Pd Pd Se Se Se Se Se Se Se Se Pd Pd Pd Pd Pd Pd Pd Pd Se Se Se Se Pd Pd Pd Pd Se Se Se Se Se Se Se Se Pd Pd Pd Pd Pd Pd Pd Pd Se Se Se Se Pd Pd Pd Pd Se Se Se Se Se Se Se Se Pd Pd Pd Pd Pd Pd Pd Pd Se Se Se Se Pd Pd Pd Pd Se Se Se Se Se Se Se Se Pd Pd Pd Pd Pd Pd Pd Pd Se Se Se Se Pd Pd Pd Pd Se Se Se Se Se Se Se Se Pd Pd Pd Pd Pd Pd Pd Pd Se Se Se Se Pd Pd Pd Pd Se Se Se Se Se Se Se Se Pd Pd Pd Pd Pd Pd Pd Pd Se Se Se Se Pd Pd Pd Pd Se Se Se Se Se Se Se Se Pd Pd Pd Pd Hf N Hf N Hf N Hf N Hf N Hf N Hf N Hf N Hf N Hf N Hf N Hf N Hf N Hf N Hf N Hf N Hf N Hf N Hf N Hf N Hf N Hf N Hf N Hf N Hf N Hf N Hf N Hf N Hf N Hf N Hf N Hf N Hf N Hf N Hf N Hf N Hf N Hf N Hf N Hf N Hf N Hf N Hf N Hf N Hf N Hf N Hf N Hf N Hf N Hf N Hf N Hf N Hf N Hf N Hf N Hf N Hf N Hf N Hf N Hf N Hf N Hf N Hf N Hf N Hf N Hf N Hf N Hf N Hf N Hf N Hf N Hf N Hf N Hf N Hf N Hf N Hf N Hf N", "substrate_atoms": 168, "positions_from_the_learned_potential_A": [[1.31, 11.26, 6.94], [10.36, 0.35, 6.93], [3.19, 8.98, 7.31], [8.45, 2.61, 7.3], [9.54, 10.09, 8.09], [2.1, 1.54, 8.09], [7.83, 4.78, 8.05], [3.82, 6.82, 8.07], [1.35, 7.05, 8.3], [7.15, 10.22, 8.38], [10.29, 4.55, 8.29], [4.48, 1.41, 8.4], [4.73, 10.58, 8.21], [10.53, 6.95, 8.03], [6.91, 1.04, 8.23], [1.12, 4.65, 8.02], [1.15, 9.5, 8.48], [10.49, 2.1, 8.48], [4.58, 3.84, 8.34], [7.07, 7.78, 8.34], [11.02, 10.09, 10.06], [0.62, 1.55, 10.06], [5.3, 7.3, 9.98], [6.36, 4.33, 9.97], [8.98, 7.45, 9.89], [2.67, 4.2, 9.89], [3.09, 9.99, 9.98], [8.55, 1.65, 9.99], [10.39, 2.06, 11.59], [1.26, 9.58, 11.59], [7.14, 7.87, 11.51], [4.52, 3.78, 11.51], [10.33, 4.51, 11.73], [4.52, 1.33, 11.69], [1.32, 7.13, 11.73], [7.12, 10.32, 11.69], [6.96, 1.12, 11.72], [1.12, 4.69, 11.69], [4.68, 10.52, 11.71], [10.53, 6.96, 11.69], [2.11, 1.28, 11.94], [9.54, 10.37, 11.94], [3.77, 7.1, 11.9], [7.88, 4.55, 11.9], [1.51, 11.12, 13.47], [10.14, 0.53, 13.47], [7.34, 6.35, 13.47], [4.31, 5.3, 13.47], [4.16, 8.95, 13.47], [7.48, 2.7, 13.47], [9.99, 8.52, 13.47], [1.66, 3.13, 13.47], [9.59, 10.37, 15.05], [2.06, 1.28, 15.05], [7.89, 4.54, 15.05], [3.76, 7.1, 15.05], [1.31, 7.14, 15.23], [7.14, 10.33, 15.23], [10.33, 4.51, 15.23], [4.51, 1.31, 15.23], [4.7, 10.52, 15.23], [10.52, 6.95, 15.23], [6.95, 1.12, 15.23], [1.12, 4.7, 15.23], [1.28, 9.59, 15.4], [10.37, 2.06, 15.4], [4.54, 3.76, 15.4], [7.1, 7.89, 15.4], [11.12, 10.14, 16.98], [0.53, 1.51, 16.98], [5.3, 7.34, 16.98], [6.35, 4.31, 16.98], [8.95, 7.48, 16.98], [2.7, 4.16, 16.98], [3.13, 9.99, 16.98], [8.52, 1.66, 16.98], [10.37, 2.06, 18.56], [1.28, 9.59, 18.56], [7.1, 7.89, 18.56], [4.54, 3.76, 18.56], [10.33, 4.51, 18.74], [4.51, 1.31, 18.74], [1.31, 7.14, 18.74], [7.14, 10.33, 18.74], [6.95, 1.12, 18.74], [1.12, 4.7, 18.74], [4.7, 10.52, 18.74], [10.52, 6.95, 18.74], [2.06, 1.28, 18.92], [9.59, 10.37, 18.92], [3.76, 7.1, 18.92], [7.89, 4.54, 18.92], [1.51, 11.12, 20.5], [10.14, 0.53, 20.5], [7.34, 6.35, 20.5], [4.31, 5.3, 20.5], [4.16, 8.95, 20.5], [7.48, 2.7, 20.5], [9.99, 8.52, 20.5], [1.66, 3.13, 20.5], [9.59, 10.37, 22.08], [2.06, 1.28, 22.08], [7.89, 4.54, 22.08], [3.76, 7.1, 22.08], [1.31, 7.14, 22.25], [7.14, 10.33, 22.25], [10.33, 4.51, 22.25], [4.51, 1.31, 22.25], [4.7, 10.52, 22.25], [10.52, 6.95, 22.25], [6.95, 1.12, 22.25], [1.12, 4.7, 22.25], [1.28, 9.59, 22.43], [10.37, 2.06, 22.43], [4.54, 3.76, 22.43], [7.1, 7.89, 22.43], [11.12, 10.14, 24.01], [0.53, 1.51, 24.01], [5.3, 7.34, 24.01], [6.35, 4.31, 24.01], [8.95, 7.48, 24.01], [2.7, 4.16, 24.01], [3.13, 9.99, 24.01], [8.52, 1.66, 24.01], [10.37, 2.05, 25.57], [1.27, 9.62, 25.58], [7.12, 7.85, 25.58], [4.54, 3.74, 25.56], [10.34, 4.49, 25.87], [4.49, 1.31, 25.8], [1.26, 7.17, 25.82], [7.15, 10.3, 25.83], [6.94, 1.11, 25.75], [1.14, 4.69, 25.82], [4.7, 10.51, 25.75], [10.47, 7.0, 25.86], [2.05, 1.32, 25.99], [9.58, 10.38, 25.96], [3.71, 7.12, 25.85], [7.9, 4.44, 25.92], [1.39, 11.16, 27.51], [10.12, 0.57, 27.51], [7.65, 6.31, 27.43], [3.99, 5.24, 27.39], [4.02, 8.95, 27.47], [7.42, 2.64, 27.54], [9.87, 8.61, 27.65], [1.69, 3.14, 27.64], [9.3, 10.62, 29.25], [2.01, 1.17, 29.27], [7.89, 4.33, 29.29], [3.42, 7.07, 28.96], [1.02, 7.26, 29.16], [6.93, 10.28, 29.02], [10.33, 4.57, 29.09], [4.38, 1.47, 29.07], [4.52, 10.68, 29.2], [10.28, 6.95, 29.45], [6.72, 1.04, 29.25], [1.08, 4.82, 29.39], [0.43, 9.64, 29.21], [10.93, 2.2, 29.2], [4.27, 3.84, 29.48], [7.36, 7.88, 29.35], [5.1, 8.23, 30.3], [5.87, 5.73, 29.47], [2.61, 9.53, 30.26], [8.79, 1.86, 30.27], [7.89, 6.28, 43.28], [8.34, 4.03, 43.47], [8.34, 4.04, 41.13], [7.89, 6.27, 41.16], [7.89, 6.28, 38.89], [8.33, 4.04, 38.89], [8.33, 4.04, 36.64], [7.89, 6.27, 36.67], [7.89, 6.27, 34.42], [8.33, 4.03, 34.31], [8.32, 4.08, 32.05], [7.9, 6.26, 32.22], [0.72, 7.17, 43.28], [1.17, 4.93, 43.47], [1.17, 4.93, 41.13], [0.72, 7.17, 41.16], [0.72, 7.17, 38.89], [1.17, 4.93, 38.89], [1.16, 4.92, 36.63], [0.72, 7.17, 36.67], [0.71, 7.18, 34.42], [1.16, 4.93, 34.33], [1.15, 4.9, 32.09], [0.73, 7.16, 32.23], [9.68, 8.96, 43.28], [10.13, 6.72, 43.47], [10.13, 6.72, 41.13], [9.68, 8.96, 41.16], [9.68, 8.96, 38.89], [10.13, 6.72, 38.89], [10.13, 6.72, 36.63], [9.68, 8.96, 36.66], [9.68, 8.96, 34.4], [10.13, 6.72, 34.34], [10.14, 6.73, 32.11], [9.68, 8.95, 32.18], [5.2, 8.07, 43.28], [5.65, 5.83, 43.47], [5.65, 5.83, 41.13], [5.2, 8.07, 41.16], [5.2, 8.07, 38.89], [5.65, 5.83, 38.89], [5.65, 5.82, 36.64], [5.2, 8.06, 36.68], [5.21, 8.08, 34.45], [5.65, 5.82, 34.33], [5.64, 5.78, 32.1], [5.21, 8.03, 32.36], [2.51, 9.86, 43.28], [2.96, 7.62, 43.47], [2.96, 7.62, 41.13], [2.51, 9.86, 41.16], [2.51, 9.86, 38.89], [2.96, 7.62, 38.89], [2.95, 7.61, 36.64], [2.51, 9.86, 36.67], [2.5, 9.87, 34.43], [2.96, 7.62, 34.32], [2.94, 7.52, 32.11], [2.5, 9.92, 32.32], [11.47, 0.0, 43.28], [0.27, 9.41, 43.47], [0.27, 9.41, 41.13], [11.47, 0.0, 41.16], [11.47, 0.0, 38.89], [0.27, 9.41, 38.89], [0.26, 9.42, 36.63], [11.47, 0.0, 36.65], [11.47, 0.0, 34.37], [0.27, 9.42, 34.29], [0.29, 9.41, 31.97], [11.47, 11.64, 32.14], [8.78, 1.8, 43.28], [9.23, 11.2, 43.47], [9.23, 11.2, 41.13], [8.78, 1.79, 41.16], [8.78, 1.8, 38.89], [9.23, 11.2, 38.89], [9.23, 11.19, 36.63], [8.78, 1.79, 36.67], [8.79, 1.79, 34.43], [9.24, 11.19, 34.29], [9.24, 11.15, 32.02], [8.76, 1.78, 32.33], [6.99, 10.76, 43.28], [7.44, 8.51, 43.47], [7.44, 8.52, 41.13], [6.99, 10.75, 41.16], [6.99, 10.76, 38.89], [7.44, 8.52, 38.89], [7.45, 8.52, 36.64], [6.99, 10.76, 36.66], [7.0, 10.75, 34.4], [7.45, 8.51, 34.3], [7.45, 8.49, 32.01], [6.99, 10.75, 32.2], [4.3, 0.9, 43.28], [4.75, 10.31, 43.47], [4.75, 10.31, 41.13], [4.3, 0.9, 41.16], [4.3, 0.9, 38.89], [4.75, 10.31, 38.89], [4.76, 10.32, 36.64], [4.3, 0.9, 36.66], [4.29, 0.91, 34.4], [4.75, 10.31, 34.32], [4.75, 10.37, 32.05], [4.3, 0.89, 32.19], [1.62, 2.69, 43.28], [2.06, 0.45, 43.47], [2.06, 0.45, 41.13], [1.62, 2.69, 41.16], [1.61, 2.69, 38.89], [2.06, 0.45, 38.89], [2.06, 0.46, 36.63], [1.61, 2.69, 36.66], [1.61, 2.69, 34.4], [2.05, 0.46, 34.29], [2.04, 0.49, 32.01], [1.6, 2.7, 32.17], [10.58, 4.48, 43.28], [11.03, 2.24, 43.47], [11.02, 2.24, 41.13], [10.58, 4.48, 41.16], [10.57, 4.48, 38.89], [11.02, 2.24, 38.89], [11.03, 2.24, 36.63], [10.57, 4.48, 36.67], [10.57, 4.47, 34.41], [11.02, 2.23, 34.3], [11.02, 2.24, 32.0], [10.56, 4.47, 32.21], [6.1, 3.59, 43.28], [6.54, 1.35, 43.47], [6.54, 1.35, 41.13], [6.1, 3.59, 41.16], [6.09, 3.59, 38.89], [6.54, 1.35, 38.89], [6.53, 1.34, 36.64], [6.1, 3.58, 36.67], [6.09, 3.57, 34.41], [6.54, 1.33, 34.31], [6.53, 1.36, 32.04], [6.12, 3.57, 32.22], [3.41, 5.38, 43.28], [3.86, 3.14, 43.47], [3.86, 3.14, 41.13], [3.41, 5.38, 41.16], [3.41, 5.38, 38.89], [3.85, 3.14, 38.89], [3.85, 3.13, 36.63], [3.41, 5.38, 36.67], [3.4, 5.35, 34.43], [3.85, 3.14, 34.3], [3.85, 3.15, 32.02], [3.39, 5.39, 32.22]], "relaxed_positions_A": [[1.31, 11.26, 6.94], [10.36, 0.35, 6.93], [3.19, 8.98, 7.31], [8.45, 2.61, 7.3], [9.54, 10.09, 8.09], [2.1, 1.54, 8.09], [7.83, 4.78, 8.05], [3.82, 6.82, 8.07], [1.35, 7.05, 8.3], [7.15, 10.22, 8.38], [10.29, 4.55, 8.29], [4.48, 1.41, 8.4], [4.73, 10.58, 8.21], [10.53, 6.95, 8.03], [6.91, 1.04, 8.23], [1.12, 4.65, 8.02], [1.15, 9.5, 8.48], [10.49, 2.1, 8.48], [4.58, 3.84, 8.34], [7.07, 7.78, 8.34], [11.02, 10.09, 10.06], [0.62, 1.55, 10.06], [5.3, 7.3, 9.98], [6.36, 4.33, 9.97], [8.98, 7.45, 9.89], [2.67, 4.2, 9.89], [3.09, 9.99, 9.98], [8.55, 1.65, 9.99], [10.39, 2.06, 11.59], [1.26, 9.58, 11.59], [7.14, 7.87, 11.51], [4.52, 3.78, 11.51], [10.33, 4.51, 11.73], [4.52, 1.33, 11.69], [1.32, 7.13, 11.73], [7.12, 10.32, 11.69], [6.96, 1.12, 11.72], [1.12, 4.69, 11.69], [4.68, 10.52, 11.71], [10.53, 6.96, 11.69], [2.11, 1.28, 11.94], [9.54, 10.37, 11.94], [3.77, 7.1, 11.9], [7.88, 4.55, 11.9], [1.51, 11.12, 13.47], [10.14, 0.53, 13.47], [7.34, 6.35, 13.47], [4.31, 5.3, 13.47], [4.16, 8.95, 13.47], [7.48, 2.7, 13.47], [9.99, 8.52, 13.47], [1.66, 3.13, 13.47], [9.59, 10.37, 15.05], [2.06, 1.28, 15.05], [7.89, 4.54, 15.05], [3.76, 7.1, 15.05], [1.31, 7.14, 15.23], [7.14, 10.33, 15.23], [10.33, 4.51, 15.23], [4.51, 1.31, 15.23], [4.7, 10.52, 15.23], [10.52, 6.95, 15.23], [6.95, 1.12, 15.23], [1.12, 4.7, 15.23], [1.28, 9.59, 15.4], [10.37, 2.06, 15.4], [4.54, 3.76, 15.4], [7.1, 7.89, 15.4], [11.12, 10.14, 16.98], [0.53, 1.51, 16.98], [5.3, 7.34, 16.98], [6.35, 4.31, 16.98], [8.95, 7.48, 16.98], [2.7, 4.16, 16.98], [3.13, 9.99, 16.98], [8.52, 1.66, 16.98], [10.37, 2.06, 18.56], [1.28, 9.59, 18.56], [7.1, 7.89, 18.56], [4.54, 3.76, 18.56], [10.33, 4.51, 18.74], [4.51, 1.31, 18.74], [1.31, 7.14, 18.74], [7.14, 10.33, 18.74], [6.95, 1.12, 18.74], [1.12, 4.7, 18.74], [4.7, 10.52, 18.74], [10.52, 6.95, 18.74], [2.06, 1.28, 18.92], [9.59, 10.37, 18.92], [3.76, 7.1, 18.92], [7.89, 4.54, 18.92], [1.51, 11.12, 20.5], [10.14, 0.53, 20.5], [7.34, 6.35, 20.5], [4.31, 5.3, 20.5], [4.16, 8.95, 20.5], [7.48, 2.7, 20.5], [9.99, 8.52, 20.5], [1.66, 3.13, 20.5], [9.59, 10.37, 22.08], [2.06, 1.28, 22.08], [7.89, 4.54, 22.08], [3.76, 7.1, 22.08], [1.31, 7.14, 22.25], [7.14, 10.33, 22.25], [10.33, 4.51, 22.25], [4.51, 1.31, 22.25], [4.7, 10.52, 22.25], [10.52, 6.95, 22.25], [6.95, 1.12, 22.25], [1.12, 4.7, 22.25], [1.28, 9.59, 22.43], [10.37, 2.06, 22.43], [4.54, 3.76, 22.43], [7.1, 7.89, 22.43], [11.12, 10.14, 24.01], [0.53, 1.51, 24.01], [5.3, 7.34, 24.01], [6.35, 4.31, 24.01], [8.95, 7.48, 24.01], [2.7, 4.16, 24.01], [3.13, 9.99, 24.01], [8.52, 1.66, 24.01], [10.38, 2.05, 25.58], [1.26, 9.62, 25.58], [7.12, 7.84, 25.58], [4.54, 3.73, 25.55], [10.34, 4.5, 25.84], [4.51, 1.31, 25.8], [1.26, 7.16, 25.79], [7.14, 10.3, 25.81], [6.95, 1.1, 25.77], [1.13, 4.69, 25.81], [4.7, 10.52, 25.75], [10.47, 6.99, 25.86], [2.07, 1.33, 25.96], [9.56, 10.37, 25.97], [3.71, 7.12, 25.84], [7.9, 4.42, 25.94], [1.4, 11.19, 27.49], [10.05, 0.57, 27.51], [7.63, 6.3, 27.45], [4.0, 5.24, 27.39], [4.04, 8.96, 27.45], [7.47, 2.61, 27.6], [9.89, 8.61, 27.66], [1.68, 3.14, 27.63], [9.24, 10.58, 29.22], [2.01, 1.19, 29.22], [7.93, 4.38, 29.24], [3.43, 7.09, 28.88], [1.04, 7.25, 29.12], [6.88, 10.28, 28.97], [10.36, 4.57, 29.09], [4.35, 1.43, 28.86], [4.46, 10.67, 29.21], [10.3, 6.96, 29.46], [6.68, 1.04, 29.3], [1.11, 4.82, 29.39], [0.41, 9.66, 29.13], [10.92, 2.18, 29.18], [4.27, 3.8, 29.47], [7.32, 7.87, 29.34], [5.06, 8.16, 30.32], [5.86, 5.71, 29.48], [2.52, 9.5, 30.28], [8.79, 1.88, 30.27], [7.89, 6.28, 43.29], [8.34, 4.04, 43.48], [8.34, 4.04, 41.14], [7.89, 6.28, 41.17], [7.89, 6.28, 38.9], [8.34, 4.04, 38.9], [8.33, 4.04, 36.64], [7.89, 6.27, 36.7], [7.89, 6.28, 34.45], [8.33, 4.04, 34.31], [8.33, 4.08, 32.08], [7.89, 6.27, 32.24], [0.72, 7.17, 43.29], [1.17, 4.93, 43.48], [1.17, 4.93, 41.14], [0.72, 7.17, 41.17], [0.72, 7.17, 38.9], [1.17, 4.93, 38.9], [1.17, 4.93, 36.63], [0.72, 7.17, 36.71], [0.71, 7.18, 34.46], [1.16, 4.93, 34.33], [1.15, 4.91, 32.13], [0.73, 7.16, 32.26], [9.68, 8.97, 43.29], [10.13, 6.73, 43.48], [10.13, 6.73, 41.14], [9.68, 8.97, 41.17], [9.68, 8.97, 38.9], [10.13, 6.73, 38.9], [10.13, 6.73, 36.63], [9.68, 8.97, 36.7], [9.69, 8.97, 34.43], [10.13, 6.72, 34.34], [10.14, 6.74, 32.15], [9.68, 8.97, 32.21], [5.2, 8.07, 43.29], [5.65, 5.83, 43.48], [5.65, 5.83, 41.14], [5.2, 8.07, 41.17], [5.2, 8.07, 38.9], [5.65, 5.83, 38.9], [5.65, 5.82, 36.64], [5.2, 8.06, 36.7], [5.21, 8.09, 34.47], [5.65, 5.82, 34.34], [5.65, 5.79, 32.11], [5.21, 8.07, 32.38], [2.51, 9.86, 43.29], [2.96, 7.62, 43.48], [2.96, 7.62, 41.14], [2.51, 9.86, 41.17], [2.51, 9.86, 38.9], [2.96, 7.62, 38.9], [2.95, 7.63, 36.65], [2.51, 9.87, 36.7], [2.5, 9.86, 34.46], [2.96, 7.61, 34.33], [2.93, 7.54, 32.15], [2.53, 9.92, 32.34], [11.47, 0.01, 43.29], [0.27, 9.41, 43.48], [0.27, 9.42, 41.14], [11.47, 0.01, 41.17], [11.47, 0.01, 38.9], [0.27, 9.41, 38.9], [0.27, 9.42, 36.63], [11.47, 0.01, 36.69], [11.47, 0.01, 34.42], [0.27, 9.42, 34.29], [0.28, 9.42, 32.04], [11.47, 11.65, 32.16], [8.79, 1.8, 43.29], [9.23, 11.21, 43.48], [9.23, 11.21, 41.14], [8.79, 1.8, 41.17], [8.78, 1.8, 38.9], [9.23, 11.21, 38.9], [9.23, 11.2, 36.63], [8.79, 1.79, 36.69], [8.79, 1.8, 34.45], [9.24, 11.2, 34.29], [9.24, 11.16, 32.05], [8.76, 1.79, 32.34], [6.99, 10.76, 43.29], [7.44, 8.52, 43.48], [7.44, 8.52, 41.14], [6.99, 10.76, 41.17], [6.99, 10.76, 38.9], [7.44, 8.52, 38.9], [7.45, 8.52, 36.64], [6.99, 10.76, 36.7], [7.0, 10.76, 34.43], [7.45, 8.52, 34.31], [7.44, 8.5, 32.06], [6.99, 10.76, 32.22], [4.31, 0.9, 43.29], [4.75, 10.31, 43.48], [4.75, 10.31, 41.14], [4.3, 0.9, 41.17], [4.3, 0.9, 38.9], [4.75, 10.31, 38.9], [4.75, 10.32, 36.65], [4.31, 0.9, 36.7], [4.29, 0.91, 34.43], [4.76, 10.33, 34.33], [4.74, 10.35, 32.09], [4.3, 0.9, 32.21], [1.62, 2.69, 43.29], [2.07, 0.45, 43.48], [2.06, 0.45, 41.14], [1.62, 2.69, 41.17], [1.61, 2.69, 38.9], [2.06, 0.45, 38.9], [2.06, 0.46, 36.62], [1.61, 2.69, 36.7], [1.61, 2.7, 34.43], [2.06, 0.46, 34.29], [2.05, 0.5, 32.06], [1.6, 2.7, 32.2], [10.58, 4.49, 43.29], [11.03, 2.25, 43.48], [11.02, 2.25, 41.14], [10.58, 4.49, 41.17], [10.58, 4.49, 38.9], [11.02, 2.25, 38.9], [11.03, 2.24, 36.63], [10.57, 4.49, 36.71], [10.57, 4.47, 34.45], [11.03, 2.24, 34.3], [11.01, 2.24, 32.04], [10.56, 4.48, 32.24], [6.1, 3.59, 43.29], [6.55, 1.35, 43.48], [6.54, 1.35, 41.14], [6.1, 3.59, 41.17], [6.1, 3.59, 38.9], [6.54, 1.35, 38.9], [6.54, 1.35, 36.64], [6.09, 3.59, 36.7], [6.1, 3.57, 34.45], [6.53, 1.34, 34.33], [6.54, 1.36, 32.1], [6.12, 3.58, 32.24], [3.41, 5.38, 43.29], [3.86, 3.14, 43.48], [3.86, 3.14, 41.14], [3.41, 5.38, 41.17], [3.41, 5.38, 38.9], [3.86, 3.14, 38.9], [3.85, 3.14, 36.62], [3.41, 5.39, 36.71], [3.4, 5.37, 34.45], [3.85, 3.14, 34.3], [3.85, 3.16, 32.06], [3.39, 5.4, 32.24]], "largest_force_eV_per_A": 0.074}, "notes_on_the_results": {"warnings": ["Alone, the slab of PdSe has states deep in its gap, as a face that isn't fully reconstructed does. Its bare levels, the dipole and the work may therefore be far from a real surface's, and so may the line-up where the crystals hardly bond.", "The Fermi level has reached r²SCAN's own conduction band, whose carriers hold it back, so the barriers are less sure. The edges are read just behind the relaxed atoms.", "The joined cell has rearranged, moving an atom of Pd in PdSe by 2.1 Å, and another search could end elsewhere.", "Alone, the slab of PdSe has rearranged, moving an atom of Pd by 2.0 Å. Its bare levels are that slab's, and the work is measured against it."]}, "run_times": ["structure search with the learned potential PET-MAD and D3 (324 atoms): 847 s on 16 vCPUs (AMD EPYC).", "r²SCAN+rVV10 potentials and edges of a bulk crystal in our DFT code (48 atoms): 15 s on 16 vCPUs (AMD EPYC).", "HSE06 band edges of a bulk crystal in our DFT code (48 atoms): 32 s on 60 vCPUs (AMD EPYC).", "r²SCAN+rVV10 relaxation of a slab in our DFT code (324 atoms): 1,633 s on 60 vCPUs (Intel Xeon).", "r²SCAN+rVV10 single point of a slab in our DFT code (324 atoms): 435 s on 60 vCPUs (Intel Xeon).", "r²SCAN+rVV10 relaxation of a slab in our DFT code, 2 runs (156 to 168 atoms): 302 to 843 s each on 16 vCPUs (AMD EPYC, Intel Xeon).", "r²SCAN+rVV10 single point of a slab in our DFT code, 2 runs (156 to 168 atoms): 130 to 179 s each on 16 vCPUs (AMD EPYC, Intel Xeon).", "r²SCAN+rVV10 relaxation of a slab in our DFT code, with no result as it stopped with an error, 2 runs: 572 to 680 s each on 16 vCPUs (Intel Xeon).", "r²SCAN+rVV10 single point of a slab in our DFT code, with no result as it stopped with an error, 2 runs: 628 to 1,199 s each on 16 vCPUs (Intel Xeon)."]}